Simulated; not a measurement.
{"material": "Pnma Sb₂Se₃(100) on I-42d MgGeP₂(001)", "family": "junctions of semiconductors and insulators", "design": {"substrate": "MgGeP2", "film": "Sb2Se3", "fit": 1}, "method": "One abrupt interface between two stoichiometric slabs in vacuum, at 0 K, with the film strained to the substrate. Indices are on the axes of each space group's standard setting. Each crystal was relaxed beforehand in r²SCAN+rVV10 in VASP. The learned potential PET-MAD ranked its faces and endings, and with D3 chose the arrangement, and but for magnetic metals and some other magnets set the film's thinning and inner displacements and each slab's far face, which DFT holds as they are. r²SCAN+rVV10 in our DFT code (PAW, 480 eV, dipole correction) relaxed up to 6 Å on each side of the interface, and the same atoms of each slab alone, for up to three pairs of endings. The values are those of the pair with the highest work of separation less the cost of its two cuts, which is the potential's less what the bare slabs gain in DFT. Band edges are those of the unstrained bulk crystals in HSE06, plus any spin–orbit shift from r²SCAN in VASP, lined up by the atoms' potentials in each slab's middle, and followed to the interface along any field there.", "check_against_measurements": {"summary": "The valence offsets were compared with published measurements on 103 pairs, whatever face was measured, and the conduction offsets on 40, many of them derived from measured gaps. They were 0.91 and 0.93 eV off (root mean square). Half of the valence offsets were within 0.38 eV, but 19 missed by over 1 eV, and the worst by 3.9 eV. Sorted afterwards, those with a face that is said to be made neutral by a partly filled plane, or with a warning of a field, did no better than predicting no change, and those with a gap of over 6 eV were about 1.2 eV off. The work and the dipole are unchecked. About a fifth of the library was added after this comparison: most of its magnets, ordered alloys and semimetals, every crystal of over 24 atoms, and those with Pr, Nd or a noble gas.", "properties": {"valence offset": {"bar": "missed, with a mean error in a change of 0.92 eV, against a bar of 0.35 and 1.76 for predicting no change", "least_change_taken_as_resolved": "0.95 eV"}, "conduction offset": {"bar": "missed, with a mean error in a change of 0.70 eV, against a bar of 0.35 and 1.42 for predicting no change", "least_change_taken_as_resolved": "0.95 eV"}}}, "known_limit": "Our DFT code often warns that a k-mesh, which is shifted off Γ, lacks the crystal's symmetry. For 107 bulk crystals with that warning, the HSE06 gaps were within 0.1 eV of VASP's. Its effect on the slabs is untested.", "warnings": ["Nothing tests how far the two crystals would react in time, or whether this interface could be grown. Other faces, endings or oxygen contents can give very different values."], "caution": "Some of these results are doubtful; see the notes after them.", "substrate": {"formula": "MgGeP2", "space_group": "I-42d", "lattice_lengths_A": [5.746, 5.746, 10.588], "face": "(001)", "cells_in_the_ending": 1, "outer_planes_before_relaxing": "P, MgGe at 1.3 Å, P₂ at 2.6 Å (the cut goes through a plane of P₂, and leaves it partly filled, with P)", "on_the_relaxed_bare_face": "each element's outermost atom lies at a depth of 0.0 Å for P, 0.8 Å for Mg and 1.3 Å for Ge", "hse06_gap_eV": 2.09, "r2scan_rvv10_gap_without_spin_orbit_coupling_eV": 1.67, "spin_orbit_coupling_included": true, "bare_ionisation_energy_eV": 5.71, "bare_electron_affinity_eV": 3.63}, "film": {"formula": "Sb2Se3", "space_group": "Pnma", "lattice_lengths_A": [11.993, 3.991, 11.636], "face": "(100)", "cells_in_the_ending": 1, "outer_planes_before_relaxing": "Se, SbSe at 0.9 Å, SbSe at 2.0 Å, SbSe at 3.0 Å", "on_the_relaxed_bare_face": "each element's outermost atom lies at a depth of 0.0 Å for Se and 0.8 Å for Sb", "note": "The lattice lengths are the unstrained crystal's, and the bare levels the strained film's.", "hse06_gap_eV": 1.34, "r2scan_rvv10_gap_without_spin_orbit_coupling_eV": 1.12, "spin_orbit_coupling_included": true, "bare_ionisation_energy_eV": 5.52, "bare_electron_affinity_eV": 4.18}, "fit": "2 cells of Sb₂Se₃(100) on 3 of MgGeP₂(001), with [010] along [110], in 99.0 Å² and 164 atoms; the film is strained by +4.8% and +1.8% in the plane and −2.4% along its normal", "values": {"valence_offset_eV": 0.38, "conduction_offset_eV": -0.36, "work_of_separation_J_per_m2": 0.77, "shortest_distance_across_A": 2.31, "interface_dipole_eV": 0.2, "alignment": "straddling (type I), with the lower conduction edge in Sb₂Se₃ and the higher valence edge in Sb₂Se₃"}, "standard_errors": {}, "definitions": {"valence_offset_eV": "The film's valence edge less the substrate's.", "conduction_offset_eV": "The film's conduction edge less the substrate's.", "work_of_separation_J_per_m2": "The energy to part the interface into two relaxed slabs, with the film still strained.", "shortest_distance_across_A": "The shortest distance between an atom of the substrate and one of the film.", "interface_dipole_eV": "How far joining raises the film's levels against the substrate's, from where a common vacuum level puts them."}, "search": ["the learned potential PET-MAD, with D3's dispersion, relaxed 32 placings, and has a work of separation of 0.80 J/m² for this one", "MgGeP₂ ends, before relaxing and in one cell of its face, in P, MgGe at 1.3 Å, P₂ at 2.6 Å (the cut goes through a plane of P₂, and leaves it partly filled, with P)", "Sb₂Se₃ ends, before relaxing and in one cell of its face, in Se, SbSe at 0.9 Å, SbSe at 2.0 Å, SbSe at 3.0 Å"], "other_endings": [], "bonding": "shortest distance across 2.31 Å (Se–P, the film's atom first); contacts within 1.17 times their covalent radii and 0.7 Å of both atoms' shortest: Se–P 1.0 per nm² at 2.31 Å, Se–Ge 1.0 per nm² at 2.47 Å, Sb–P 2.0 per nm² at 2.59–2.60 Å, Se–Mg 3.0 per nm² at 2.63–2.97 Å, Sb–Ge 1.0 per nm² at 2.76 Å, Sb–Mg 1.0 per nm² at 2.90 Å", "structure": {"cell_A": [[5.746, 5.746, 0.0], [-11.491, 5.746, 0.0], [0.0, 0.0, 56.0]], "symbols": "P Mg Ge P P Mg Ge P P Mg Ge P P Mg Ge P P Mg Ge P P Mg Ge P P Mg Ge P P Mg Ge P P Mg Ge P P Mg Ge P P Mg Ge P P Mg Ge P P Mg Ge P P Mg Ge P P Mg Ge P P Mg Ge P P Mg Ge P P Mg Ge P P Mg Ge P P Mg Ge P P Mg Ge P Se Sb Se Se Sb Sb Se Se Sb Se Se Sb Se Se Sb Sb Se Se Sb Se Se Sb Se Se Sb Sb Se Se Sb Se Se Sb Se Se Sb Sb Se Se Sb Se Se Sb Se Se Sb Sb Se Se Sb Se Se Sb Se Se Sb Sb Se Se Sb Se Se Sb Se Se Sb Sb Se Se Sb Se Se Sb Se Se Sb Sb Se Se Sb Se", "substrate_atoms": 84, "positions_from_the_learned_potential_A": [[-9.71, 5.03, 7.0], [-3.16, 8.8, 8.29], [-5.31, 5.41, 8.65], [-4.48, 7.23, 9.79], [-7.01, 4.21, 9.68], [-2.8, 5.75, 11.03], [-5.76, 8.61, 11.14], [-1.44, 7.34, 12.44], [-4.28, 9.91, 12.4], [-5.75, 5.75, 13.74], [-2.87, 8.62, 13.74], [-7.36, 4.31, 15.07], [-4.14, 7.18, 15.07], [-5.75, 8.62, 16.39], [-2.87, 5.75, 16.39], [-4.31, 10.23, 17.72], [-1.44, 7.01, 17.72], [-2.87, 8.62, 19.04], [-5.75, 5.75, 19.04], [-4.38, 7.11, 20.35], [-7.04, 4.27, 20.33], [-2.94, 5.56, 21.86], [-5.7, 8.63, 21.51], [-1.53, 7.24, 23.25], [-4.44, 9.95, 22.97], [-6.12, 5.94, 24.67], [-3.37, 8.28, 24.08], [-4.56, 7.63, 25.88], [1.78, 5.03, 7.0], [2.58, 3.06, 8.29], [-5.31, 11.16, 8.65], [1.27, 1.48, 9.79], [-7.01, 9.96, 9.68], [-8.55, 5.75, 11.03], [-0.02, 2.87, 11.14], [-7.18, 7.34, 12.44], [1.46, 4.16, 12.4], [-11.49, 5.75, 13.74], [2.87, 2.87, 13.74], [4.14, 4.31, 15.07], [-9.88, 7.18, 15.07], [0.0, 2.87, 16.39], [-8.62, 5.75, 16.39], [1.44, 4.48, 17.72], [-7.18, 7.01, 17.72], [2.87, 2.87, 19.04], [0.0, 0.0, 19.04], [1.31, 1.43, 20.29], [-7.04, 10.1, 20.34], [-8.65, 5.7, 21.59], [0.15, 2.86, 21.67], [-7.07, 7.26, 22.7], [1.5, 4.13, 23.14], [0.33, 0.46, 24.55], [-8.3, 8.53, 24.13], [-8.83, 6.66, 25.38], [-3.96, 5.03, 7.0], [-3.16, 3.06, 8.29], [0.43, 5.41, 8.65], [1.27, 7.23, 9.79], [-1.27, 4.21, 9.68], [2.94, 5.75, 11.03], [-0.02, 8.61, 11.14], [-1.44, 1.6, 12.44], [-4.28, 4.16, 12.4], [0.0, 5.75, 13.74], [-2.87, 2.87, 13.74], [-1.61, 4.31, 15.07], [1.61, 7.18, 15.07], [-5.75, 2.87, 16.39], [2.87, 5.75, 16.39], [-4.31, 4.48, 17.72], [-1.44, 1.26, 17.72], [-2.87, 2.87, 19.04], [0.0, 5.75, 19.04], [1.21, 7.22, 20.45], [-1.23, 4.29, 20.42], [2.86, 5.79, 21.79], [-0.17, 8.6, 21.78], [-1.26, 1.61, 22.98], [-4.7, 4.2, 23.26], [-0.1, 5.54, 24.85], [-1.76, 3.3, 24.51], [-4.03, 2.67, 24.7], [-3.85, 8.38, 49.0], [-4.06, 5.7, 48.19], [-7.48, 9.13, 48.24], [-4.04, 2.82, 47.18], [-5.16, 9.69, 47.05], [1.94, 5.45, 46.14], [-4.71, 6.36, 45.81], [4.4, 5.87, 45.09], [-4.81, 3.56, 44.83], [0.82, 6.58, 44.05], [-4.93, 9.45, 43.11], [-7.65, 9.31, 42.35], [-4.21, 5.87, 42.13], [3.89, 6.37, 41.34], [-3.75, 8.28, 41.04], [0.73, 6.68, 40.25], [-6.92, 8.59, 39.97], [-4.56, 3.35, 39.17], [4.61, 5.64, 38.96], [1.91, 5.51, 38.19], [-3.84, 8.39, 37.25], [-4.01, 5.64, 36.49], [-7.43, 9.1, 36.28], [-4.04, 2.84, 35.48], [-5.03, 9.57, 35.18], [1.99, 5.42, 34.41], [-4.72, 6.37, 34.11], [4.41, 5.88, 33.32], [-4.77, 3.57, 33.1], [0.82, 6.58, 32.34], [-4.89, 9.24, 31.43], [3.46, 4.12, 30.47], [-4.16, 5.66, 30.1], [3.77, 6.45, 29.59], [-3.74, 8.2, 29.28], [1.18, 6.22, 28.49], [-7.08, 8.51, 28.21], [-4.64, 3.61, 26.72], [-6.32, 9.52, 25.82], [2.04, 5.08, 26.32], [-6.72, 5.51, 49.0], [-1.18, 8.57, 48.19], [-10.35, 6.26, 48.24], [-1.16, 5.69, 47.18], [-8.04, 6.82, 47.05], [-0.93, 2.58, 46.14], [-1.83, 9.23, 45.81], [1.53, 3.0, 45.09], [-1.94, 6.43, 44.83], [-2.06, 3.71, 44.05], [-7.8, 6.58, 43.11], [-10.53, 6.44, 42.35], [-1.33, 8.74, 42.13], [1.02, 3.5, 41.34], [-6.62, 5.41, 41.04], [-2.14, 3.81, 40.25], [-9.79, 5.72, 39.97], [-1.69, 6.22, 39.17], [1.74, 2.77, 38.96], [-0.96, 2.64, 38.19], [-6.72, 5.52, 37.25], [-1.13, 8.52, 36.49], [-10.3, 6.22, 36.28], [-1.17, 5.72, 35.48], [-7.9, 6.69, 35.18], [-0.88, 2.54, 34.41], [-1.85, 9.24, 34.11], [1.54, 3.0, 33.32], [-1.9, 6.45, 33.1], [-2.06, 3.71, 32.34], [-7.69, 6.42, 31.38], [-10.26, 6.03, 30.85], [-1.26, 8.56, 30.13], [0.82, 3.99, 29.85], [-6.8, 5.3, 29.22], [-2.35, 4.0, 28.16], [-9.75, 5.45, 28.38], [-1.48, 6.14, 27.1], [1.75, 2.33, 27.34], [-1.05, 2.11, 26.55]], "relaxed_positions_A": [[-9.71, 5.03, 7.0], [-3.16, 8.8, 8.29], [-5.31, 5.41, 8.65], [-4.48, 7.23, 9.79], [-7.01, 4.21, 9.68], [-2.8, 5.75, 11.03], [-5.76, 8.61, 11.14], [-1.44, 7.34, 12.44], [-4.28, 9.91, 12.4], [-5.75, 5.75, 13.74], [-2.87, 8.62, 13.74], [-7.36, 4.31, 15.07], [-4.14, 7.18, 15.07], [-5.75, 8.62, 16.39], [-2.87, 5.75, 16.39], [-4.31, 10.23, 17.72], [-1.44, 7.01, 17.72], [-2.87, 8.62, 19.04], [-5.75, 5.75, 19.04], [-4.37, 7.1, 20.36], [-7.05, 4.28, 20.32], [-2.94, 5.55, 21.89], [-5.7, 8.61, 21.51], [-1.53, 7.26, 23.26], [-4.45, 9.97, 22.96], [-6.11, 5.92, 24.68], [-3.37, 8.3, 24.08], [-4.57, 7.65, 25.88], [1.78, 5.03, 7.0], [2.58, 3.06, 8.29], [-5.31, 11.16, 8.65], [1.27, 1.48, 9.79], [-7.01, 9.96, 9.68], [-8.55, 5.75, 11.03], [-0.02, 2.87, 11.14], [-7.18, 7.34, 12.44], [1.46, 4.16, 12.4], [-11.49, 5.75, 13.74], [2.87, 2.87, 13.74], [4.14, 4.31, 15.07], [-9.88, 7.18, 15.07], [0.0, 2.87, 16.39], [-8.62, 5.75, 16.39], [1.44, 4.48, 17.72], [-7.18, 7.01, 17.72], [2.87, 2.87, 19.04], [0.0, 0.0, 19.04], [1.32, 1.43, 20.29], [-7.04, 10.09, 20.34], [-8.65, 5.7, 21.59], [0.16, 2.86, 21.68], [-7.06, 7.24, 22.72], [1.51, 4.13, 23.15], [0.36, 0.46, 24.54], [-8.3, 8.51, 24.14], [-8.81, 6.63, 25.41], [-3.96, 5.03, 7.0], [-3.16, 3.06, 8.29], [0.43, 5.41, 8.65], [1.27, 7.23, 9.79], [-1.27, 4.21, 9.68], [2.94, 5.75, 11.03], [-0.02, 8.61, 11.14], [-1.44, 1.6, 12.44], [-4.28, 4.16, 12.4], [0.0, 5.75, 13.74], [-2.87, 2.87, 13.74], [-1.61, 4.31, 15.07], [1.61, 7.18, 15.07], [-5.75, 2.87, 16.39], [2.87, 5.75, 16.39], [-4.31, 4.48, 17.72], [-1.44, 1.26, 17.72], [-2.87, 2.87, 19.04], [0.0, 5.75, 19.04], [1.22, 7.21, 20.46], [-1.23, 4.29, 20.43], [2.87, 5.79, 21.79], [-0.19, 8.6, 21.77], [-1.25, 1.6, 22.99], [-4.72, 4.19, 23.25], [-0.09, 5.53, 24.85], [-1.79, 3.32, 24.48], [-4.06, 2.65, 24.69], [-3.88, 8.37, 49.02], [-4.08, 5.69, 48.21], [-7.5, 9.13, 48.26], [-4.06, 2.81, 47.2], [-5.19, 9.69, 47.07], [1.92, 5.45, 46.16], [-4.73, 6.35, 45.83], [4.38, 5.87, 45.12], [-4.83, 3.55, 44.85], [0.79, 6.58, 44.07], [-4.95, 9.45, 43.13], [-7.68, 9.3, 42.37], [-4.23, 5.86, 42.15], [3.87, 6.37, 41.36], [-3.77, 8.28, 41.06], [0.71, 6.68, 40.28], [-6.94, 8.58, 39.99], [-4.58, 3.35, 39.19], [4.59, 5.64, 38.98], [1.89, 5.51, 38.21], [-3.87, 8.38, 37.27], [-4.03, 5.64, 36.52], [-7.46, 9.09, 36.3], [-4.07, 2.84, 35.5], [-5.05, 9.56, 35.21], [1.97, 5.41, 34.43], [-4.75, 6.37, 34.13], [4.39, 5.87, 33.34], [-4.8, 3.57, 33.12], [0.79, 6.58, 32.36], [-4.88, 9.22, 31.45], [3.42, 4.16, 30.48], [-4.19, 5.68, 30.19], [3.74, 6.48, 29.58], [-3.75, 8.16, 29.31], [1.18, 6.25, 28.48], [-7.06, 8.51, 28.19], [-4.66, 3.61, 26.7], [-6.36, 9.53, 25.81], [2.05, 5.11, 26.32], [-6.75, 5.5, 49.02], [-1.21, 8.57, 48.21], [-10.38, 6.25, 48.26], [-1.19, 5.69, 47.2], [-8.06, 6.81, 47.07], [-0.95, 2.57, 46.16], [-1.86, 9.23, 45.83], [1.51, 2.99, 45.12], [-1.96, 6.42, 44.85], [-2.08, 3.7, 44.07], [-7.82, 6.57, 43.13], [-10.55, 6.43, 42.37], [-1.36, 8.74, 42.15], [0.99, 3.5, 41.36], [-6.64, 5.4, 41.06], [-2.16, 3.8, 40.28], [-9.82, 5.71, 39.99], [-1.71, 6.22, 39.19], [1.71, 2.76, 38.98], [-0.99, 2.63, 38.21], [-6.74, 5.51, 37.27], [-1.16, 8.51, 36.52], [-10.33, 6.22, 36.3], [-1.19, 5.71, 35.5], [-7.92, 6.69, 35.21], [-0.91, 2.54, 34.43], [-1.88, 9.24, 34.13], [1.51, 3.0, 33.34], [-1.92, 6.44, 33.12], [-2.08, 3.7, 32.36], [-7.69, 6.43, 31.4], [-10.26, 6.02, 30.89], [-1.26, 8.55, 30.16], [0.82, 4.02, 29.87], [-6.79, 5.3, 29.26], [-2.34, 3.97, 28.11], [-9.8, 5.47, 28.41], [-1.5, 6.15, 27.09], [1.77, 2.32, 27.38], [-1.07, 2.13, 26.52]], "largest_force_eV_per_A": 0.033}, "notes_on_the_results": {"warnings": ["MgGeP₂'s bare levels, and so the dipole, are those of its partly filled plane, and may be far from a real surface's. So may the line-up, where the crystals hardly bond.", "The joined cell has rearranged, moving an atom of P in MgGeP₂ by 1.6 Å and an atom of Sb in Sb₂Se₃ by 2.4 Å, and another search could end elsewhere.", "The crystals have begun to react or mix, and the values include that. These atoms have lost at least half of their shortest bonds to their own crystal, and are bonded to the other: 1 P of MgGeP₂ (from Mg to Se), 1 Se of Sb₂Se₃ (from Sb to P) and 1 Sb of Sb₂Se₃ (from Se to P).", "Alone, the slab of MgGeP₂ has rearranged, moving an atom of P by 1.5 Å, much as in the joined cell. Its bare levels are that slab's, and the work is measured against it."]}, "run_times": ["structure search with the learned potential PET-MAD and D3 (164 atoms): 450 s on 16 vCPUs (AMD EPYC).", "r²SCAN+rVV10 potentials and edges of a bulk crystal in our DFT code, 2 runs (8 to 20 atoms): 5 to 27 s each on 16 vCPUs (AMD EPYC).", "HSE06 band edges of a bulk crystal in our DFT code, 2 runs (8 to 20 atoms): 10 to 43 s each on 16 vCPUs (AMD EPYC).", "r²SCAN+rVV10 relaxation of a slab in our DFT code, 3 runs (80 to 164 atoms): 75 to 534 s each on 16 vCPUs (AMD EPYC, Intel Xeon).", "r²SCAN+rVV10 single point of a slab in our DFT code, 3 runs (80 to 164 atoms): 57 to 277 s each on 16 vCPUs (AMD EPYC, Intel Xeon)."]}